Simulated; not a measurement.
{"formula": "YBO2Te", "space_group": "Cmc2_1", "property": "band gap", "method": {"name": "HSE06, without phonons or spin–orbit coupling, but for the values that name the coupling", "program": "dft", "known_error": "In our tests on 150 semiconductors to which it gave 1 to 4 eV, HSE06 missed the measured gap by 0.3 eV on average, and was up to about 1 eV too narrow in ionic ones."}, "notes": ["HSE06's band edges were sought on its k-mesh, at points where the ground state's bands lie at or near their edges, and where its own levels pointed to a narrower gap. So a place that symmetry doesn't fix is usually taken from those bands, and is only rough.", "The change that spin–orbit coupling makes to the gap is from HSE06 made self-consistent with it.", "In our tests on 16 gaps under 4 eV, HSE06 with the coupling was 0.2 eV narrower than measured on average, and it can be 1 eV narrower in an ionic crystal.", "Coordinates of k are in the reciprocal axes of the conventional cell."], "structure": {"cell": {"a": 6.101, "b": 16.483, "c": 4.229}, "sites": [["Y", "4a", 0, 0.1783, 0], ["B", "4a", 0, 0.0403, 0.4151], ["O", "4a", 0, 0.0308, 0.0871], ["O", "4a", 0, 0.1164, 0.5153], ["Te", "4a", 0, 0.3227, 0.5057]], "relaxed_in": "r²SCAN", "starting_structure": "a guess, made by putting other elements into another crystal's structure, and relaxing or resizing it with learned potentials"}, "values": {"band_gap_eV": 2.07, "gap_type": "indirect", "valence_top_at": "Γ", "conduction_bottom_at": "near k = (0, 0, 0.45)", "least_direct_gap_eV": 2.7, "least_direct_gap_at": "zone-boundary point k = (0, 1, 0)", "band_gap_with_spin_orbit_eV": 1.98, "least_direct_gap_with_spin_orbit_eV": 2.62}, "ground_state": {"method": "r²SCAN", "program": "dft", "energy_above_hull_meV_per_atom": 0, "band_gap_eV": 1.66, "band_gap_with_spin_orbit_eV": 1.58, "magnetic_order": "none"}, "run_times": {"this_property": ["HSE06 single point with band energies, 2 runs (10 atoms): 14 s (18 k-points, bands at 2 k-points) and 23 s (48 k-points, bands at 3 k-points) on 16 vCPUs (AMD EPYC).", "HSE06+SOC single point with band energies (10 atoms, 18 k-points, bands at 2 k-points): 73 s on 16 vCPUs (AMD EPYC).", "Together these used 29 vCPU-minutes."]}}